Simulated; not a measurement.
{"what": "One Ar atom of 50 eV hits Mo(110), with half a layer of O in threefold hollows (2×1), at 75° from the normal, as an ion from a plasma would", "aimed_at": "point 2 of an evenly scattered sequence, travelling at 36° from the x axis", "series": "Other records change one of the energy, the projectile, the angle, the aim and the surface.", "method": "Born–Oppenheimer dynamics on r²SCAN forces from plane-wave PAW DFT in VASP, at a cutoff of 400 eV, with the PAW files Mo_sv_GW, O_GW_new and Ar_GW, the Γ point, Gaussian smearing of 0.2 eV and no dipole correction. Our script moved the atoms by velocity Verlet, with a varying time step. The slab was relaxed in r²SCAN, to forces of 0.03 eV/Å, and starts at rest, with no thermal or zero-point motion. The Ar arrives as a neutral atom with 50 eV far from the surface, and stands for an ion that has been neutralised on its way in. The atoms at the slab's back are on weak springs, with friction and a mass of at least 16 daltons, so that they take up the shock as a deep solid would. Atoms over 5.4 Å to the side of the first contact have a weaker friction, which takes up what would have spread sideways, unless the projectile has touched them or they're off their sites. Spin-polarised states are tried as atoms come loose, but only for H and for those with two or more unpaired electrons when free, and not always for fast ones, which can be taken out from 1 Å beyond a bond's length. If a trial's state is lower, and the atom or group that gains the moment is loose, that gets the difference back as motion, having been pulled back by too high a state. Otherwise the difference is lost. Whatever comes clear of the slab is taken out of the cell, and its energy is corrected for the rest of its way by calculating it and the slab apart. The run ends 60 fs after the last atom had 1 eV or was on its way out, or at a limit of time or steps. It goes on for up to 510 fs after the hardest collision while a halogen, or a projectile heavier than He, is driven in and most of the energy is potential, since it may then rebound. If a bond has changed, an atom other than H is over 2 Å from its place, or the slab has gained or lost an atom, it's then relaxed with its back held, which is a sudden quench.", "surface": "The slab was cut from the bulk crystal, with 4 atomic layers. The lowest 2 are held at the bulk's places. The pattern of O is borrowed from W(110). For this impact it was repeated sideways, to 1.62 times the area and thickened by 2.2 Å of its crystal. The cell is Mo₁₃₀O₁₃, over 182 Å², and 10.0 Å thick. Here only 26 atoms count as its back, and the rest are free.", "known_errors": "This is one trajectory, and no yield or mean. The first collision changes smoothly with the aim and the energy, but what leaves and what damage stays can change wholly with a shift of a few tenths of an Å, as a real surface's vibrations would bring. The surface is undamaged, where one under a plasma is soon disordered. The electrons stay in their ground state, so an ion's neutralisation energy and any heating of the electrons are left out. The usual cells' sizes and frictions were tested with the learned potential NEP89 and a ZBL repulsion, on 780 impacts of Ar at 25 to 75 eV on 13 surfaces, against cells of about 800 to 1,500 atoms, which for the amorphous ones were wider but no deeper. The projectile's fate was the same in 97%, and the energy that it kept differed by a mean 0.4% of the impact's. Where either cell lost an atom off its top, both lost as many in about 70%. The counts of broken bonds differed by 28% of their mean. This sort of impact hasn't been checked against measurements.", "depths": "Depths count down from the host's top, which is the highest atom of its own elements in the slab at rest, outside any loose molecule, and are negative above that. Bonds are judged by distance.", "first_atoms_near_the_line_of_flight_in_r²SCAN": [{"atom": "O", "depth_Å": -1.12, "off_the_line_by_Å": 1.77, "bonded_to": "3 Mo", "its_shortest_bond_Å": 2.03, "Bader_charge_e": -1.08}, {"atom": "O", "depth_Å": -1.12, "off_the_line_by_Å": 0.94, "bonded_to": "3 Mo", "its_shortest_bond_Å": 2.03, "Bader_charge_e": -1.08}, {"atom": "O", "depth_Å": -1.12, "off_the_line_by_Å": 1.78, "bonded_to": "3 Mo", "its_shortest_bond_Å": 2.03, "Bader_charge_e": -1.08}, {"atom": "Mo", "depth_Å": 0.0, "off_the_line_by_Å": 1.14, "bonded_to": "10 Mo and 2 O", "its_shortest_bond_Å": 2.04, "Bader_charge_e": 0.61}], "outcome_in_r²SCAN": "The Ar is reflected, and keeps 43.69 eV (87.4% of its energy). Nothing else leaves within 217 fs. Once relaxed, atoms of the slab that have moved by over 1 Å: 1 O (it began 1.1 Å above the host's top). The furthest move is 2.53 Å. Bonds between its remaining atoms that are broken: 2 Mo–O. New ones: 2 Mo–O (2.05 to 2.06 Å).", "the_trajectory_in_r²SCAN": {"fs": 217, "steps": 203, "the_projectile's_greatest_depth_Å": -2.49, "its_closest_approaches_Å": {"Mo": 2.65, "O": 1.83}, "what_came_clear": [{"what": "Ar", "through": "the top", "clear_after_fs": 157, "kinetic_energy_far_away_eV": 43.69, "degrees_from_the_normal": 77, "turned_by_degrees": 28, "cost_of_the_rest_of_its_way_when_taken_out_eV": 0.01}], "greatest_kinetic_energy_of_one_of_the_slab's_atoms_eV": {"Mo": {"in_the_trajectory": 1.08, "from_a_head-on_collision_of_two_free_atoms": 41.51}, "O": {"in_the_trajectory": 1.88, "from_a_head-on_collision_of_two_free_atoms": 40.84}}, "where_the_energy_is_at_the_end_eV": {"the_motion_of_all_that_left": 43.69, "the_motion_of_all_that_stayed": 1.9, "potential_energy": 3.02, "taken_up_by_friction": 1.44, "lost_by_the_total's_error": -0.06}, "some_steps": {"columns": ["fs", "the projectile's depth, Å", "its kinetic energy, eV", "its nearest atom, Å", "the slab's kinetic energy, eV", "the potential energy, eV"], "rows": [[0.8, -4.44, 50.02, "O 3.37", 0.0, -0.02], [5.0, -4.27, 50.0, "O 3.18", 0.0, -0.01], [9.2, -4.11, 49.97, "O 3.11", 0.0, -0.01], [13.4, -3.94, 49.98, "O 3.18", 0.0, -0.02], [17.6, -3.77, 49.98, "O 3.37", 0.0, -0.04], [21.7, -3.6, 49.98, "O 3.54", 0.0, -0.04], [25.9, -3.44, 49.95, "O 2.99", 0.0, 0.0], [30.1, -3.27, 49.66, "O 2.50", 0.0, 0.3], [60.0, -2.58, 47.53, "O 2.60", 0.97, 1.46], [71.3, -2.49, 42.31, "O 1.84", 2.69, 4.98], [86.7, -2.75, 43.37, "O 2.60", 2.67, 3.84], [122.5, -3.75, 43.66, "O 2.93", 2.11, 3.71], [153.8, -4.75, 43.71, "O 3.63", 2.05, 3.46], [196.4, null, null, null, 2.86, 2.21]]}}, "the_hardest_collision": {"about": "The step with the greatest force on the projectile, before anything had left. Its potential energy counts from the slab at rest and the projectile far away, and is a single point in each method on r²SCAN's structures. ", "fs": 71.3, "depth_Å": -2.49, "nearest_atom": "O", "distance_Å": 1.84, "r²SCAN_force_eV_per_Å": 12.6, "the_projectile's_kinetic_energy_eV": 42.31, "potential_energy_eV": {"r²SCAN": 4.99, "r²SCAN+rVV10": 4.8, "PBEsol": 4.56, "RPBE": 5.43}, "the_methods'_spread": "0.87 eV, which is 2% of the impact's energy"}, "afterwards": {"about": "The slab was relaxed in r²SCAN to forces of 0.06 eV/Å, which can leave a few tenths of an eV of strain. The lasting energy is that of this slab, and of each atom or group that was taken out, relaxed and at rest, over the untouched slab's and the free projectile's. The other methods' are single points on r²SCAN's structures. One k-point couples the damage to its periodic images, so each method's value includes +0.17 eV, by which a shifted 2×2 mesh changes r²SCAN's on the same structures. Each atom's places are those of its periodic image that began nearest the first contact, which needn't be the one that was pushed.", "lasting_energy_eV (negative is downhill)": {"r²SCAN": 0.43, "r²SCAN+rVV10": 0.43, "PBEsol": 0.34, "RPBE": 0.37}, "methods_on_its_sign": "they agree", "starting_places_with_no_like_atom_within_1_Å": "1 O", "the_furthest_moves_of_over_1_Å": ["O from 5.23 2.75 1.12 to 2.70 2.75 1.15"]}, "starting_structure": {"about": "36 atoms at and beneath the first contact, relaxed in r²SCAN. All places are in Cartesian Å, with x and y from the aim, and z from the host's top. The line of flight crosses x = y = 0 at z = 3.11.", "cell": [[-9.076, 10.268, 0.0], [-6.353, -12.835, 0.0], [0.0, 0.0, 24.0]], "atoms": ["O 0.69 0.19 1.12", "O -0.22 2.75 1.12", "O 1.60 -2.38 1.12", "O -3.84 -2.38 1.12", "O -4.76 0.18 1.12", "Mo 1.22 1.81 0.00", "Mo 2.13 -0.76 0.00", "Mo -3.31 -0.76 0.00", "Mo -2.41 -3.33 0.00", "Mo 0.32 4.37 0.00", "Mo 3.04 -3.33 0.00", "Mo -4.22 1.81 0.00", "Mo -0.72 -0.65 -0.08", "Mo -1.63 1.91 -0.08", "Mo 0.18 -3.22 -0.08", "Mo 3.81 1.91 -0.08", "Mo 4.72 -0.66 -0.08", "Mo -2.54 4.48 -0.08", "Mo 2.91 4.48 -0.08", "Mo 0.28 0.56 -2.22", "Mo 1.19 -2.00 -2.22", "Mo -0.63 3.13 -2.22", "Mo -4.26 -2.00 -2.22", "Mo 2.10 -4.57 -2.22", "Mo -1.55 -1.99 -2.27", "Mo -2.45 0.58 -2.27", "Mo 2.99 0.58 -2.27", "Mo 2.08 3.14 -2.27", "Mo 3.90 -1.99 -2.27", "Mo -0.64 -4.56 -2.27", "Mo -3.36 3.14 -2.27", "Mo -0.61 -0.74 -4.49", "Mo -1.52 1.83 -4.49", "Mo 0.29 -3.30 -4.49", "Mo 2.10 -0.72 -4.49", "Mo 1.19 1.85 -4.49"]}, "run_times": ["r²SCAN relaxation in VASP (143 atoms): 10,318 s on 32 vCPUs (AMD EPYC).", "single points of a free atom or molecule in VASP, in several spin states (r²SCAN) (1 atoms): 32 s on 16 vCPUs (AMD EPYC).", "a leg of a r²SCAN trajectory in VASP, 4 runs (144 atoms): 10,006 to 12,403 s each on 32 vCPUs (AMD EPYC, Intel Xeon).", "r²SCAN relaxation in VASP, after an impact (143 atoms): 2,639 s on 32 vCPUs (AMD EPYC).", "single points in VASP (r²SCAN, r²SCAN+rVV10, PBEsol, RPBE), 3 runs (143 to 144 atoms): 1,586 to 2,342 s each on 32 vCPUs (AMD EPYC, Intel Xeon).", "single points of a free atom or molecule in VASP, in several spin states (r²SCAN, r²SCAN+rVV10, PBEsol, RPBE) (1 atoms): 54 s on 16 vCPUs (AMD EPYC).", "single point in VASP (r²SCAN), 2 runs (143 atoms): 3,988 to 4,682 s each on 32 vCPUs (AMD EPYC).", "r²SCAN single point in VASP, with Bader's charges by critic2 (143 atoms): 1,373 s on 32 vCPUs (Intel Xeon)."]}